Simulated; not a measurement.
{"formula": "Tl2BaP4O12", "space_group": "I-4", "property": "orbital make-up of the electronic states", "method": {"name": "r²SCAN, with Löwdin's projections of the states", "program": "our DFT code", "known_error": "In our tests on 61 crystals, our DFT code and VASP agreed within 0.05 eV on a centre and 1 point on a share nine times in ten, but another choice of orbitals often changes a share by 10 to 60% of itself, and typically moves a centre by 0.1 eV, or by 0.3 for an early metal's d and 0.7 for a metal's p."}, "notes": ["Our DFT code projects the states on free atoms' orbitals, made orthogonal by Löwdin's method, and our own script averages over energy, so counts and shares are approximate.", "A shell's centre is the mean energy of the middle 80% of its filled states, over all its element's atoms, and its marks are the means around their 10% and 90% points. Its count includes its share of the bonds, so a formally empty shell has one too.", "What a shell has below the lowest energy that is counted, as in the 2s bands of N, O and F, is left out, so its count can be short.", "Energies are from the valence-band top, and states are counted down to −12 eV, or −17 for Tl 6s and Ba 5p. A shell may have gaps between its marks, so its centre is a mean and needn't be a level. Weight in a distant band can pull a mark far out, and the centre too.", "The shares of the highest filled and the lowest empty state are means over any states that are degenerate with them. Those within 0.3 eV can differ, since a flatter band nearby can outweigh that state.", "The rest of the states lies in shells that aren't named, such as most elements' outer s, or in no orbital, as between the atoms. Most metals' empty p shells aren't projected on, so their neighbours' counts and shares take in part of that weight.", "The empty d shell of Ba is projected on for the shares, and not for the counts.", "The d shell of Ba is wide enough to take in part of the neighbours' states, so its weight in the filled states can be too high.", "These states are calculated without spin–orbit coupling, which would split Ba 5p and Tl 6p.", "The remaining notes are on the crystal's structure and ground state.", "The gap in r²SCAN is typically 20 to 30% too narrow, by our tests.", "With spin–orbit coupling a gap in r²SCAN is usually too narrow, so it needn't be nearer the real one than the gap without."], "values": {"filled_shells": {"Tl 6s": {"electrons_per_atom": 1.9, "centre_eV": -2.24, "lower_mark_eV": -4.5, "upper_mark_eV": -0.3}, "Tl 6p": {"electrons_per_atom": 0.5, "centre_eV": -3.03, "lower_mark_eV": -6.3, "upper_mark_eV": -1.0}, "Ba 5p": {"electrons_per_atom": 5.9, "centre_eV": -9.67, "lower_mark_eV": -10.1, "upper_mark_eV": -7.4}, "P 3p": {"electrons_per_atom": 1.2, "centre_eV": -5.65, "lower_mark_eV": -9.9, "upper_mark_eV": -2.0}, "O 2p": {"electrons_per_atom": 5.0, "centre_eV": -2.84, "lower_mark_eV": -7.2, "upper_mark_eV": -0.7}}, "shares_within_0.3_eV_of_the_valence_band_top_percent": {"O 2p": 69, "Tl 6s": 27, "P 3p": 1, "Tl 6p": 1, "the rest": 2}, "shares_within_0.3_eV_of_the_conduction_band_bottom_percent": {"Tl 6p": 80, "O 2p": 5, "Ba 5d": 3, "Tl 6s": 1, "P 3p": 1, "the rest": 10}, "shares_of_the_highest_filled_state_percent": {"O 2p": 68, "Tl 6s": 29, "P 3p": 1, "the rest": 2}, "shares_of_the_lowest_empty_state_percent": {"Tl 6p": 76, "Ba 5d": 6, "O 2p": 5, "Tl 6s": 2, "P 3p": 1, "the rest": 10}}, "structure": {"cell": {"a": 7.668, "c": 10.645}, "sites": [["Tl", "4e", 0, 0, 0.1673], ["Ba", "2c", 0, 0.5, 0.25], ["P", "8g", 0.1527, 0.2158, 0.5323], ["O", "8g", 0.0534, 0.8077, 0.5599], ["O", "8g", 0.1233, 0.6866, 0.0414], ["O", "8g", 0.1907, 0.7619, 0.3431]], "relaxed_in": "r²SCAN", "starting_structure": "a guess, made by putting other elements into another crystal's structure, and relaxing or resizing it with learned potentials"}, "ground_state": {"method": "r²SCAN", "program": "our DFT code", "energy_above_hull_meV_per_atom": 0, "magnetic_order": "none"}, "notes_on_the_results": {"notes": ["The highest energy at which Ba 5p holds most of the states is −9.36 eV, and the next band begins 0.10 eV above that."]}, "run_times": {"this_property": ["Our DFT code, r²SCAN single point with density of states, 2 runs (19 atoms, 5×5×5 k-mesh, 10×10×10 k-mesh for the density of states): 70 to 93 s each on 16 vCPUs (Intel Xeon).", "Of these, the runs added for the analysis of the shells (methods run: r²SCAN) used 25 vCPU-minutes.", "Of these, the runs added for the analysis of the band edges (methods run: r²SCAN) used 19 vCPU-minutes.", "A calculation may also rest on runs that weren't added for it."]}}